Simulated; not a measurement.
{"formula": "Nb2PtS5", "space_group": "C2/m", "property": "plasma frequency and Fermi velocity", "method": {"name": "r²SCAN", "program": "The DFT code and BoltzTraP2 26.3.1", "known_error": "In our tests on 28 metals, its plasma frequencies missed the measured ones by 13% in the median and were mostly too high, most of all in the magnets Fe and FeSn, at 1.7 and 2.6 times the measured."}, "notes": ["BoltzTraP2 interpolated the bands from 1499 irreducible k-points. The sums over the Fermi surface are at 300 K, without spin–orbit coupling. The plasma frequency is Drude's, unscreened. All electrons are taken to have one mean free path λ, which isn't calculated. Correlations that make electrons heavier are left out."], "caution": "Some of these results are doubtful; see the notes after them.", "values": {"plasma_frequency_eV": 0.52, "rms_fermi_velocity_1e5_m_per_s": 1.3, "resistivity_times_mean_free_path_1e-16_ohm_m2": 287, "lowest_plasma_frequency_eV": 0.33, "highest_plasma_frequency_eV": 0.66, "resistivity_times_mean_free_path_along_best_axis_1e-16_ohm_m2": 230, "resistivity_times_mean_free_path_along_worst_axis_1e-16_ohm_m2": 488}, "structure": {"cell": {"a": 12.267, "b": 3.31, "c": 16.026, "beta": 110.07}, "sites": [["Pt", "2a", 0, 0, 0], ["Pt", "2c", 0, 0, 0.5], ["Nb", "4i", 0.1343, 0, 0.3711], ["Nb", "4i", 0.4389, 0, 0.8206], ["S", "4i", 0.0915, 0, 0.8939], ["S", "4i", 0.1696, 0, 0.1239], ["S", "4i", 0.2626, 0, 0.6889], ["S", "4i", 0.3599, 0, 0.4977], ["S", "4i", 0.4795, 0, 0.2996]], "relaxed_in": "r²SCAN", "starting_structure": "a guess, made by putting other elements into another crystal's structure, and relaxing or resizing it with learned potentials"}, "ground_state": {"method": "r²SCAN", "program": "dft", "energy_above_hull_meV_per_atom": 35, "magnetic_order": "none"}, "notes_on_the_results": {"notes": ["The plasma frequency is 0.66 eV at 8° from a, 0.53 along b and 0.33 at 8° from the normal to the ab plane, with a root mean square of 0.52. On their own k-mesh, these sums have 0.12 states per eV and atom at the Fermi level.", "The resistivity times λ is 230 × 10⁻¹⁶ Ω m² at 16° from [10−1], 246 along b and 488 along [101], with a harmonic mean of 287.", "In this method it has few carriers, whose number rests on a slight overlap of the bands, so these figures are only rough.", "The remaining notes are on the crystal's structure and ground state.", "The ground state's bands, in r²SCAN, touch or overlap only slightly, and that functional can close a real gap."]}, "run_times": {"this_property": ["r²SCAN single point with band energies, 8 runs (16 atoms, 144 k-points): from 13 s (bands at 69 k-points) to 42 s (bands at 320 k-points) on 16 vCPUs, summing to 4.1 min.", "BoltzTraP2, band interpolation and Boltzmann transport, 4 runs (16 atoms, 5 bands): from 2 s (69 irreducible k-points) to 10 s (1,499 irreducible k-points) on 4 vCPUs (AMD EPYC), summing to 17 s.", "Together these used 66 vCPU-minutes."]}}